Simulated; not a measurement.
{"title": "Ordered monolayers of R–SO₃H (R = dodecyl) on bare Ru(0001)", "method": "Plane-wave PAW DFT in VASP 6.6.1, at 0 K with no vibrations. rev-vdW-DF2 relaxed the structures, and r²SCAN+rVV10, optB88-vdW and BEEF-vdW are single points on those. The three vdW-DFs use VASP's recommended PAW datasets at 500 eV, and r²SCAN+rVV10 harder ones at 600 eV. The single points have real-space projectors, a dipole correction and on a metal a finer mesh of k-points than the relaxations. Smearing is Gaussian, of 0.15 eV on a metal and otherwise 0.03, and energies are extrapolated to none. At each density, rigid molecules with extended chains were packed from random starts, the learned potential PET-MAD-S with D3 relaxed and varied the best of those, and DFT relaxed the lowest few. The free molecule is the lowest of up to four conformers, with its chain extended.", "known_errors": "This kind of calculation missed our marks against measured monolayers, each of which was compared at its measured density, or else at the one with the lowest energy per molecule. For 33 layers the change of work function was off by 0.5 to 0.6 eV (69 to 87%, by the functional), mostly too negative, which is about as poor as guessing one value. Only 8 of those were measured from a clean face, and there rev-vdW-DF2 was off by 0.4 eV (56%). The tilts of 22 were off by 23° (109%), mostly too large. The thicknesses of 13 were off by 18%, and the densities of 18 by 19%, both mostly too small. The energies are unchecked. A second, harder search of 55 random layers found a packing over 0.1 eV lower for 3 of them, by up to 0.3 eV (16%). It moved their changes of work function, which depend strongly on the packing, by about 0.14 eV (12%) on average, and by up to 1.6 eV. Finer k-points moved 16 layers' energies by at most 0.02 eV (0.3% on average). The layer is a perfect crystal with at most three molecules in its cell, on a flat face. So small a cell can space the heads unevenly, which overstates a layer's crowding. A real layer has disordered chains, domains and pinholes, and may rebuild the face, as thiolates do on Cu, Ag and Au by binding adatoms. The search started from the stated form of the head, with acidic protons free to move, so another form may be lower. No barrier to forming the layer, or to its falling apart, was calculated. The energies leave out the entropy that a gas loses on binding, and any solvent, so they don't by themselves say which density forms. ", "face": {"name": "bare Ru(0001)", "made": "The slab was cut from the bulk crystal, with 4 atomic layers. The lowest 2 are held at the bulk's places. It keeps the lattice constants of r²SCAN+rVV10, and was relaxed again in each layer's own cell."}, "molecule": {"formula": "C₁₂H₂₆O₃S", "smiles": "OS(=O)(=O)CCCCCCCCCCCC", "R": "dodecyl"}, "equation": "R–SO₃H → RSO₃* + ½ H₂", "notation": "* marks what is on the face, and a negative energy is downhill from the clean face and the gas. A tilt is from the face's normal, and the thickness runs from the clean face's highest atom to each molecule's highest, both other than H, and is averaged over the cell's molecules. The change of work function is that of the vacuum level over the face, against that under the slab.", "layers": [{"molecules_per_nm²": 4.54, "area_per_molecule_Å²": 22.0, "molecules_in_the_cell": 2, "k_points": "5×9", "energy_of_the_equation_per_molecule_eV": {"rev-vdW-DF2": -2.75, "r²SCAN+rVV10": -3.12, "optB88-vdW": -3.23, "BEEF-vdW": -1.99}, "energy_per_area_in_rev-vdW-DF2_eV_per_nm²": -12.5, "change_of_work_function_eV": {"rev-vdW-DF2": -3.05, "r²SCAN+rVV10": -3.03, "optB88-vdW": -3.0, "BEEF-vdW": -2.82}, "work_function_of_the_clean_slab_eV": {"rev-vdW-DF2": 5.34, "r²SCAN+rVV10": 5.16, "optB88-vdW": 5.32, "BEEF-vdW": 5.23}, "tilt_of_each_tail_degrees": [41, 38], "thickness_Å": 14.9, "gauche_bonds_within_the_cell's_tails": 0, "each_molecule's_bonds_to_the_face_Å": ["O–Ru 2.16, O–Ru 2.21, O–Ru 2.22", "O–Ru 2.21, O–Ru 2.23, O–Ru 2.24"], "packings_relaxed_with_the_potential": 80, "DFT's_other_packings_above_it_eV_per_molecule": [0.0, 0.09]}, {"molecules_per_nm²": 3.97, "area_per_molecule_Å²": 25.2, "molecules_in_the_cell": 1, "k_points": "8×9", "energy_of_the_equation_per_molecule_eV": {"rev-vdW-DF2": -2.69, "r²SCAN+rVV10": -3.03, "optB88-vdW": -3.17, "BEEF-vdW": -2.12}, "energy_per_area_in_rev-vdW-DF2_eV_per_nm²": -10.7, "change_of_work_function_eV": {"rev-vdW-DF2": -2.87, "r²SCAN+rVV10": -2.87, "optB88-vdW": -2.83, "BEEF-vdW": -2.66}, "work_function_of_the_clean_slab_eV": {"rev-vdW-DF2": 5.34, "r²SCAN+rVV10": 5.17, "optB88-vdW": 5.32, "BEEF-vdW": 5.23}, "tilt_of_each_tail_degrees": [46], "thickness_Å": 13.8, "gauche_bonds_within_the_cell's_tails": 0, "each_molecule's_bonds_to_the_face_Å": ["O–Ru 2.19, O–Ru 2.21, O–Ru 2.27"], "packings_relaxed_with_the_potential": 79, "DFT's_other_packings_above_it_eV_per_molecule": [0.03, 0.11]}, {"molecules_per_nm²": 3.17, "area_per_molecule_Å²": 31.5, "molecules_in_the_cell": 1, "k_points": "6×9", "energy_of_the_equation_per_molecule_eV": {"rev-vdW-DF2": -2.61, "r²SCAN+rVV10": -2.95, "optB88-vdW": -3.06, "BEEF-vdW": -1.97}, "energy_per_area_in_rev-vdW-DF2_eV_per_nm²": -8.3, "change_of_work_function_eV": {"rev-vdW-DF2": -2.48, "r²SCAN+rVV10": -2.5, "optB88-vdW": -2.45, "BEEF-vdW": -2.29}, "work_function_of_the_clean_slab_eV": {"rev-vdW-DF2": 5.34, "r²SCAN+rVV10": 5.17, "optB88-vdW": 5.32, "BEEF-vdW": 5.23}, "tilt_of_each_tail_degrees": [58], "thickness_Å": 11.8, "gauche_bonds_within_the_cell's_tails": 0, "each_molecule's_bonds_to_the_face_Å": ["O–Ru 2.17, O–Ru 2.22, O–Ru 2.25"], "packings_relaxed_with_the_potential": 80, "DFT's_other_packings_above_it_eV_per_molecule": [0.02, 0.16]}], "between_the_densities": {"molecules_per_nm²_with_the_lowest_energy_per_molecule": {"rev-vdW-DF2": 4.54, "r²SCAN+rVV10": 4.54, "optB88-vdW": 4.54, "BEEF-vdW": 3.97}, "one_density_is_within_0.05_eV_of_the_lowest_in_every_method": false, "energy_of_each_added_molecule_eV": {"from 3.17 to 3.97 per nm²": {"rev-vdW-DF2": -3.0, "r²SCAN+rVV10": -3.3, "optB88-vdW": -3.6, "BEEF-vdW": -2.7}, "from 3.97 to 4.54 per nm²": {"rev-vdW-DF2": -3.2, "r²SCAN+rVV10": -3.8, "optB88-vdW": -3.6, "BEEF-vdW": -1.1}}, "note": "An added molecule's energy is a small difference between two layers, which magnifies their errors several times."}, "structure_of_one_layer": {"molecules_per_nm²": 4.54, "cell_Å": [[-9.44, 2.336, 0.0], [0.0, -4.671, 0.0], [0.0, 0.0, 42.0]], "atoms_Å": ["Ru -6.74 -0.78 1.00 held", "Ru -5.39 -1.56 3.13 held", "Ru -6.74 -0.78 5.28", "Ru -5.39 -1.56 7.30", "Ru -8.09 1.56 1.00 held", "Ru -6.74 0.78 3.13 held", "Ru -8.09 1.56 5.29", "Ru -6.72 0.78 7.34", "Ru -4.05 -0.78 1.00 held", "Ru -2.70 -1.56 3.13 held", "Ru -4.05 -0.78 5.27", "Ru -2.71 -1.57 7.31", "Ru -5.39 -3.11 1.00 held", "Ru -4.05 0.78 3.13 held", "Ru -5.39 -3.11 5.27", "Ru -4.07 0.78 7.32", "Ru -1.35 -0.78 1.00 held", "Ru 0.00 -1.56 3.13 held", "Ru -1.34 -0.78 5.28", "Ru 0.00 -1.56 7.35", "Ru -2.70 -3.11 1.00 held", "Ru -1.35 -3.89 3.13 held", "Ru -2.69 -3.12 5.27", "Ru -1.35 -3.90 7.33", "Ru 0.00 -3.11 1.00 held", "Ru -8.09 -1.56 3.13 held", "Ru 0.00 -3.11 5.29", "Ru -8.07 -1.57 7.34", "O -1.51 0.69 9.54", "S -2.75 -0.03 9.90", "O -2.75 -1.45 9.46", "O -3.99 0.69 9.52", "C -2.79 -0.16 11.67", "C -4.00 -0.98 12.11", "C -3.86 -1.41 13.57", "C -5.00 -2.32 14.03", "C -4.83 -2.77 15.48", "C -5.94 -3.70 15.96", "C -5.77 -4.12 17.42", "C -6.87 -5.04 17.92", "C -6.67 -5.46 19.38", "C -7.78 -6.37 19.91", "C -7.57 -6.80 21.36", "C -8.69 -7.68 21.89", "H -1.84 -0.66 11.93", "H -2.78 0.86 12.07", "H -4.10 -1.87 11.46", "H -4.91 -0.38 11.96", "H -3.80 -0.53 14.23", "H -2.90 -1.95 13.70", "H -5.96 -1.79 13.92", "H -5.06 -3.20 13.36", "H -4.78 -1.89 16.14", "H -3.85 -3.28 15.59", "H -6.00 -4.59 15.31", "H -6.92 -3.19 15.84", "H -5.71 -3.22 18.06", "H -4.79 -4.63 17.53", "H -7.85 -4.54 17.81", "H -6.93 -5.95 17.28", "H -6.60 -4.56 20.01", "H -5.70 -5.98 19.48", "H -8.75 -5.85 19.82", "H -7.87 -7.27 19.27", "H -6.60 -7.34 21.44", "H -7.46 -5.90 22.00", "H -8.83 -8.58 21.27", "H -8.50 -8.01 22.93", "H -9.65 -7.14 21.89", "O -8.02 -1.43 9.55", "S -8.04 -0.01 9.96", "O -9.28 0.70 9.57", "O -6.80 0.71 9.56", "C -7.99 -0.04 11.75", "C -9.16 -0.81 12.37", "C -8.98 -1.03 13.88", "C -10.11 -1.86 14.51", "C -9.91 -2.18 15.99", "C -11.03 -3.07 16.56", "C -10.84 -3.46 18.03", "C -11.95 -4.36 18.56", "C -11.76 -4.77 20.02", "C -12.88 -5.67 20.56", "C -12.68 -6.08 22.02", "C -13.81 -6.94 22.56", "H -7.03 -0.53 11.99", "H -7.94 1.01 12.08", "H -9.26 -1.78 11.85", "H -10.10 -0.27 12.16", "H -8.90 -0.06 14.40", "H -8.02 -1.55 14.06", "H -11.08 -1.34 14.37", "H -10.20 -2.82 13.95", "H -9.85 -1.24 16.57", "H -8.94 -2.69 16.13", "H -11.10 -3.99 15.95", "H -12.00 -2.55 16.44", "H -10.78 -2.54 18.65", "H -9.87 -3.97 18.15", "H -12.93 -3.85 18.45", "H -12.02 -5.27 17.93", "H -11.68 -3.87 20.65", "H -10.79 -5.30 20.13", "H -13.85 -5.14 20.46", "H -12.96 -6.57 19.93", "H -11.72 -6.62 22.11", "H -12.57 -5.17 22.64", "H -13.95 -7.84 21.94", "H -13.61 -7.27 23.59", "H -14.77 -6.39 22.57"]}, "run_times": ["rev-vdW-DF2 relaxation of a molecule in VASP, with the learned potential PET-MAD-S choosing the steps, 3 runs (42 atoms): 428 to 532 s each on 32 vCPUs (AMD EPYC, Intel Xeon).", "single points of a molecule in VASP, in rev-vdW-DF2, optB88-vdW, BEEF-vdW (42 atoms): 502 s on 32 vCPUs (AMD EPYC).", "single points of a molecule in VASP, in r²SCAN+rVV10 (42 atoms): 347 s on 32 vCPUs (AMD EPYC).", "rev-vdW-DF2 relaxation of a molecule in VASP, with the learned potential PET-MAD-S choosing the steps (2 atoms): 160 s on 8 vCPUs (AMD EPYC).", "single points of a molecule in VASP, in rev-vdW-DF2, optB88-vdW, BEEF-vdW (2 atoms): 206 s on 8 vCPUs (AMD EPYC).", "single points of a molecule in VASP, in r²SCAN+rVV10 (2 atoms): 183 s on 8 vCPUs (AMD EPYC).", "search over packings with the learned potential PET-MAD-S and D3 (110 atoms): 696 s on 32 vCPUs (AMD EPYC).", "rev-vdW-DF2 relaxation in VASP, with the learned potential PET-MAD-S choosing the steps, 9 runs (57 to 110 atoms): 732 to 3,478 s each on 32 vCPUs (AMD EPYC, Intel Xeon).", "rev-vdW-DF2 relaxation in VASP, with the learned potential PET-MAD-S choosing the steps, 7 runs (16 to 28 atoms): 863 to 3,980 s each on 16 vCPUs (AMD EPYC).", "single points in VASP, in rev-vdW-DF2, optB88-vdW, BEEF-vdW, 4 runs (57 to 110 atoms): 1,442 to 6,887 s each on 32 vCPUs (AMD EPYC, Intel Xeon).", "single points in VASP, in r²SCAN+rVV10, 6 runs (16 to 110 atoms): 1,466 to 12,466 s each on 32 vCPUs (AMD EPYC, Intel Xeon).", "single points in VASP, in rev-vdW-DF2, with spin, 3 runs (57 to 110 atoms): 810 to 2,842 s each on 32 vCPUs (AMD EPYC, Intel Xeon).", "single points in VASP, in rev-vdW-DF2, optB88-vdW, BEEF-vdW, 4 runs (16 to 28 atoms): 3,461 to 6,233 s each on 16 vCPUs (AMD EPYC).", "search over packings with the learned potential PET-MAD-S and D3, 2 runs (57 to 61 atoms): 295 to 342 s each on 16 vCPUs (AMD EPYC)."]}